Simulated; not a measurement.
{"series": "Guests as interstitials at the (110) twin boundary of HfO2 (monoclinic)", "what_changes": "the guest or its charge", "about": "These values are gathered from the members' own records, and the series may have further members that aren't given here. A pair of members is compared in the methods that have both. The methods disagree on it if two put it in opposite orders, each by more than any stated margin, and it's otherwise too close to tell if one is within that margin. Signs are counted likewise. A percentage is null where the mean size is within the margin. Agreement between methods doesn't show that they're right.", "quantities": [{"quantity": "segregation energy, in eV: the guest's lowest form at the boundary less its lowest in the bulk, so negative where it's bound", "methods_and_checks": ["r²SCAN relaxations, from a learned potential's search, with the other methods as single points on those structures, scaled to their own lattices. They're at 0 K, with one guest in a small periodic cell. DD-PBE0 is the dielectric-dependent hybrid, with 22.0% of exact exchange, from r²SCAN's ε∞ of the crystal. A guest is kept to its named sort of site, in the bulk too, though it may prefer another. In our tests on 5 cases in oxides, twice the area moved the lowest segregation energy by 0.07 eV on average (12% of the mean size, and at most 0.29 eV). Harder searches on other potentials found a form over 0.05 eV lower, in the bulk or at the boundary, in none of 12 random cases. Our segregation energies in oxides have no lab check, as we found no usable measurement."], "members": [{"member": "H as an interstitial, at charge -1", "r²SCAN": -0.37, "HSE06": -0.34, "DD-PBE0": -0.33, "PBEsol": -0.43}, {"member": "H as an interstitial, at charge +1", "r²SCAN": -0.25, "HSE06": -0.26, "DD-PBE0": -0.26, "PBEsol": -0.23}], "agreement": {"margin": 0.05, "all methods": {"on_each_member's_sign": {"agree": 2, "disagree": 0}, "on_each_pair's_order": {"agree": 1, "disagree": 0}}, "HSE06 against r²SCAN": {"on_each_member's_sign": {"agree": 2, "disagree": 0}, "on_each_pair's_order": {"agree": 1, "disagree": 0}, "mean_difference": 0.01, "mean_absolute_difference_as_percent_of_the_mean_size": 6.5, "mean_absolute_difference_in_changes_between_members_as_percent_of_their_mean_size": 33.3}, "DD-PBE0 against r²SCAN": {"on_each_member's_sign": {"agree": 2, "disagree": 0}, "on_each_pair's_order": {"agree": 1, "disagree": 0}, "mean_difference": 0.015, "mean_absolute_difference_as_percent_of_the_mean_size": 8.1, "mean_absolute_difference_in_changes_between_members_as_percent_of_their_mean_size": 41.7}, "PBEsol against r²SCAN": {"on_each_member's_sign": {"agree": 2, "disagree": 0}, "on_each_pair's_order": {"agree": 1, "disagree": 0}, "mean_difference": -0.02, "mean_absolute_difference_as_percent_of_the_mean_size": 12.9, "mean_absolute_difference_in_changes_between_members_as_percent_of_their_mean_size": 66.7}}}]}